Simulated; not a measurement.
{"material": "R-3m AgInO₂(01-12) on Fm-3m RbCl(100)", "family": "junctions of semiconductors and insulators", "design": {"substrate": "RbCl", "film": "AgInO2", "fit": 1}, "method": "One abrupt interface between two stoichiometric slabs in vacuum, at 0 K, with the film strained to the substrate. Indices are on the axes of each space group's standard setting. Each crystal was relaxed beforehand in r²SCAN+rVV10 in VASP. The learned potential PET-MAD ranked its faces and endings, and with D3 chose the arrangement, and but for magnetic metals and some other magnets set the film's thinning and inner displacements and each slab's far face, which DFT holds as they are. r²SCAN+rVV10 in our DFT code (PAW, 480 eV, dipole correction) relaxed up to 6 Å on each side of the interface, and the same atoms of each slab alone, for up to three pairs of endings. The values are those of the pair with the highest work of separation less the cost of its two cuts, which is the potential's less what the bare slabs gain in DFT. Band edges are those of the unstrained bulk crystals in HSE06, plus any spin–orbit shift from r²SCAN in VASP, lined up by the atoms' potentials in each slab's middle, and followed to the interface along any field there.", "check_against_measurements": {"summary": "The valence offsets were compared with published measurements on 103 pairs, whatever face was measured, and the conduction offsets on 40, many of them derived from measured gaps. They were 0.91 and 0.93 eV off (root mean square). Half of the valence offsets were within 0.38 eV, but 19 missed by over 1 eV, and the worst by 3.9 eV. Sorted afterwards, those with a face that is said to be made neutral by a partly filled plane, or with a warning of a field, did no better than predicting no change, and those with a gap of over 6 eV were about 1.2 eV off. The work and the dipole are unchecked. About a fifth of the library was added after this comparison: most of its magnets, ordered alloys and semimetals, every crystal of over 24 atoms, and those with Pr, Nd or a noble gas.", "properties": {"valence offset": {"bar": "missed, with a mean error in a change of 0.92 eV, against a bar of 0.35 and 1.76 for predicting no change", "least_change_taken_as_resolved": "0.95 eV"}, "conduction offset": {"bar": "missed, with a mean error in a change of 0.70 eV, against a bar of 0.35 and 1.42 for predicting no change", "least_change_taken_as_resolved": "0.95 eV"}}}, "known_limit": "Our DFT code often warns that a k-mesh, which is shifted off Γ, lacks the crystal's symmetry. For 107 bulk crystals with that warning, the HSE06 gaps were within 0.1 eV of VASP's. Its effect on the slabs is untested.", "warnings": ["Nothing tests how far the two crystals would react in time, or whether this interface could be grown. Other faces, endings or oxygen contents can give very different values."], "substrate": {"formula": "RbCl", "space_group": "Fm-3m", "lattice_lengths_A": [6.553, 6.553, 6.553], "face": "(100)", "cells_in_the_ending": 1, "outer_planes_before_relaxing": "RbCl, RbCl at 3.3 Å", "on_the_relaxed_bare_face": "each element's outermost atom lies at a depth of 0.0 Å for Rb and 0.0 Å for Cl", "hse06_gap_eV": 6.29, "r2scan_rvv10_gap_without_spin_orbit_coupling_eV": 5.52, "spin_orbit_coupling_included": true, "bare_ionisation_energy_eV": 6.95, "bare_electron_affinity_eV": 0.66}, "film": {"formula": "AgInO2", "space_group": "R-3m", "lattice_lengths_A": [3.275, 3.275, 18.912], "face": "(01-12)", "cells_in_the_ending": 1, "outer_planes_before_relaxing": "O, AgIn at 0.6 Å, O at 1.2 Å, O at 2.7 Å", "on_the_relaxed_bare_face": "each element's outermost atom lies at a depth of 0.0 Å for O, 0.6 Å for In and 0.7 Å for Ag", "note": "The lattice lengths are the unstrained crystal's, and the bare levels the strained film's.", "hse06_gap_eV": 1.62, "r2scan_rvv10_gap_without_spin_orbit_coupling_eV": 0.7, "spin_orbit_coupling_included": true, "bare_ionisation_energy_eV": 6.3, "bare_electron_affinity_eV": 4.68}, "fit": "2 cells of AgInO₂(01-12) on 2 of RbCl(100), with [01-1-1] along [001], in 42.9 Å² and 96 atoms; the film is strained by +0.0% and −0.4% in the plane and +0.4% along its normal", "values": {"valence_offset_eV": 1.85, "conduction_offset_eV": -2.82, "work_of_separation_J_per_m2": 0.48, "shortest_distance_across_A": 2.71, "interface_dipole_eV": 1.21, "alignment": "straddling (type I), with the lower conduction edge in AgInO₂ and the higher valence edge in AgInO₂"}, "standard_errors": {}, "definitions": {"valence_offset_eV": "The film's valence edge less the substrate's.", "conduction_offset_eV": "The film's conduction edge less the substrate's.", "work_of_separation_J_per_m2": "The energy to part the interface into two relaxed slabs, with the film still strained.", "shortest_distance_across_A": "The shortest distance between an atom of the substrate and one of the film.", "interface_dipole_eV": "How far joining raises the film's levels against the substrate's, from where a common vacuum level puts them."}, "search": ["the learned potential PET-MAD, with D3's dispersion, relaxed 32 placings, and has a work of separation of 0.48 J/m² for this one", "RbCl ends, before relaxing and in one cell of its face, in RbCl, RbCl at 3.3 Å", "AgInO₂ ends, before relaxing and in one cell of its face, in O, AgIn at 0.6 Å, O at 1.2 Å, O at 2.7 Å"], "other_endings": [], "bonding": "shortest distance across 2.71 Å (In–Cl, the film's atom first); contacts within 1.17 times their covalent radii and 0.7 Å of both atoms' shortest: In–Cl 2.3 per nm² at 2.71 Å, O–Rb 9.3 per nm² at 3.08–3.21 Å, In–Rb 2.3 per nm² at 3.27 Å, Ag–Rb 4.7 per nm² at 3.46 Å", "structure": {"cell_A": [[4.634, 4.634, 0.0], [-4.634, 4.634, 0.0], [0.0, 0.0, 56.0]], "symbols": "Rb Cl Rb Cl Rb Cl Rb Cl Rb Cl Rb Cl Rb Cl Rb Cl Rb Cl Rb Cl Rb Cl Rb Cl O Ag In O O Ag In O O Ag In O O Ag In O O Ag In O O Ag In O O Ag In O O Ag In O O Ag In O O Ag In O O Ag In O O Ag In O O Ag In O O Ag In O O Ag In O O Ag In O O Ag In O O Ag In O", "substrate_atoms": 24, "positions_from_the_learned_potential_A": [[2.31, 2.32, 7.17], [4.63, 4.64, 7.17], [-4.63, 4.64, 10.43], [2.32, 2.32, 10.42], [2.32, 2.32, 13.72], [0.0, 0.0, 13.72], [0.0, 0.0, 16.99], [2.32, 2.32, 16.99], [-2.24, 7.02, 20.27], [0.07, 0.08, 20.21], [0.28, 0.3, 23.37], [-2.01, 7.25, 23.45], [-2.32, 2.32, 7.17], [-0.0, 4.64, 7.17], [0.01, 4.64, 10.43], [-2.31, 2.32, 10.42], [2.32, 6.95, 13.72], [0.0, 4.63, 13.72], [0.0, 4.63, 16.99], [2.32, 6.95, 16.99], [2.26, 6.9, 20.32], [-0.06, 4.57, 20.31], [-0.19, 4.44, 23.66], [2.08, 6.72, 23.73], [2.89, 5.16, 48.83], [1.5, 3.77, 48.13], [-4.44, 4.79, 48.18], [0.04, 2.31, 47.7], [-0.02, 9.2, 46.05], [-1.42, 7.8, 45.45], [-0.26, 2.02, 45.53], [-2.83, 6.39, 44.91], [-0.63, 1.64, 43.41], [2.6, 4.88, 42.8], [-3.2, 6.04, 42.8], [1.18, 3.49, 42.2], [-3.53, 5.69, 40.68], [-0.31, 8.93, 40.08], [0.85, 3.13, 40.07], [-1.72, 7.54, 39.47], [0.52, 2.78, 37.95], [-0.89, 1.39, 37.35], [-2.05, 7.18, 37.35], [2.33, 4.63, 36.74], [-2.38, 6.83, 35.22], [-3.79, 5.44, 34.62], [2.0, 4.28, 34.62], [-0.57, 8.68, 34.02], [1.67, 3.93, 32.5], [0.26, 2.54, 31.89], [-0.9, 8.33, 31.89], [3.48, 5.78, 31.29], [-1.25, 7.99, 29.78], [-2.66, 6.58, 29.29], [3.09, 5.42, 29.17], [-4.07, 5.18, 28.72], [2.83, 5.07, 27.02], [1.43, 3.55, 26.59], [-4.27, 4.97, 26.64], [-0.03, 2.23, 25.83], [0.57, 7.48, 48.83], [-0.82, 6.09, 48.13], [-2.12, 2.47, 48.18], [-2.28, 4.63, 47.7], [2.3, 6.89, 46.05], [0.9, 5.48, 45.45], [-2.57, 4.34, 45.53], [-0.52, 4.08, 44.91], [-2.95, 3.95, 43.41], [0.28, 7.19, 42.8], [-0.88, 3.72, 42.8], [-1.13, 5.8, 42.2], [-1.21, 3.37, 40.68], [2.01, 6.61, 40.08], [-1.47, 5.45, 40.07], [0.6, 5.22, 39.47], [-1.8, 5.1, 37.95], [-3.21, 3.71, 37.35], [0.27, 4.87, 37.35], [0.01, 6.95, 36.74], [-0.07, 4.52, 35.22], [-1.48, 3.12, 34.62], [-0.32, 6.6, 34.62], [1.75, 6.37, 34.02], [-0.65, 6.25, 32.5], [-2.06, 4.85, 31.89], [1.41, 6.01, 31.89], [1.16, 8.1, 31.29], [1.04, 5.65, 29.79], [-0.37, 4.24, 29.19], [0.81, 7.71, 29.17], [-1.77, 2.84, 28.55], [0.46, 7.44, 27.02], [-1.06, 6.03, 26.61], [-2.07, 2.54, 26.37], [-2.37, 4.58, 25.84]], "relaxed_positions_A": [[2.31, 2.32, 7.17], [4.63, 4.64, 7.17], [-4.63, 4.64, 10.43], [2.32, 2.32, 10.42], [2.32, 2.32, 13.72], [0.0, 0.0, 13.72], [0.0, 0.0, 16.99], [2.32, 2.32, 16.99], [-2.24, 7.03, 20.25], [0.08, 0.08, 20.2], [0.28, 0.29, 23.35], [-2.01, 7.25, 23.42], [-2.32, 2.32, 7.17], [-0.0, 4.64, 7.17], [0.01, 4.64, 10.43], [-2.31, 2.32, 10.42], [2.32, 6.95, 13.72], [0.0, 4.63, 13.72], [0.0, 4.63, 16.99], [2.32, 6.95, 16.99], [2.25, 6.88, 20.31], [-0.07, 4.56, 20.32], [-0.2, 4.43, 23.67], [2.07, 6.71, 23.76], [2.88, 5.15, 48.83], [1.49, 3.76, 48.13], [-4.44, 4.78, 48.18], [0.03, 2.31, 47.7], [-0.03, 9.2, 46.05], [-1.43, 7.79, 45.45], [-0.26, 2.01, 45.53], [-2.84, 6.39, 44.91], [-0.64, 1.63, 43.41], [2.59, 4.87, 42.8], [-3.2, 6.03, 42.8], [1.18, 3.48, 42.2], [-3.54, 5.68, 40.68], [-0.31, 8.92, 40.08], [0.84, 3.13, 40.08], [-1.72, 7.53, 39.47], [0.51, 2.78, 37.95], [-0.9, 1.38, 37.35], [-2.06, 7.18, 37.35], [2.32, 4.63, 36.75], [-2.39, 6.83, 35.23], [-3.8, 5.43, 34.62], [1.99, 4.28, 34.62], [-0.58, 8.68, 34.02], [1.66, 3.92, 32.5], [0.25, 2.53, 31.89], [-0.91, 8.32, 31.89], [3.47, 5.78, 31.29], [-1.25, 7.99, 29.78], [-2.66, 6.58, 29.28], [3.1, 5.42, 29.17], [-4.06, 5.18, 28.7], [2.83, 5.07, 27.02], [1.41, 3.57, 26.61], [-4.28, 4.96, 26.62], [-0.03, 2.24, 25.85], [0.56, 7.47, 48.83], [-0.83, 6.08, 48.13], [-2.13, 2.46, 48.18], [-2.29, 4.62, 47.7], [2.29, 6.88, 46.05], [0.89, 5.48, 45.45], [-2.58, 4.33, 45.53], [-0.52, 4.07, 44.91], [-2.95, 3.95, 43.41], [0.27, 7.19, 42.8], [-0.89, 3.71, 42.8], [-1.14, 5.8, 42.2], [-1.22, 3.36, 40.68], [2.0, 6.6, 40.08], [-1.47, 5.44, 40.08], [0.59, 5.21, 39.47], [-1.81, 5.09, 37.95], [-3.21, 3.7, 37.35], [0.26, 4.86, 37.35], [0.01, 6.94, 36.75], [-0.07, 4.51, 35.23], [-1.48, 3.11, 34.62], [-0.32, 6.59, 34.62], [1.74, 6.36, 34.02], [-0.66, 6.24, 32.5], [-2.07, 4.85, 31.89], [1.41, 6.01, 31.89], [1.16, 8.09, 31.29], [1.04, 5.65, 29.78], [-0.37, 4.24, 29.17], [0.81, 7.71, 29.17], [-1.77, 2.84, 28.55], [0.46, 7.44, 27.02], [-1.04, 6.02, 26.62], [-2.06, 2.55, 26.37], [-2.37, 4.59, 25.85]], "largest_force_eV_per_A": 0.018}, "run_times": ["structure search with the learned potential PET-MAD and D3 (96 atoms): 171 s on 16 vCPUs (Intel Xeon).", "r²SCAN+rVV10 potentials and edges of a bulk crystal in our DFT code, 2 runs (2 to 4 atoms): 4 to 7 s each on 16 vCPUs (AMD EPYC, Intel Xeon).", "HSE06 band edges of a bulk crystal in our DFT code, 2 runs (2 to 4 atoms): 5 to 6 s each on 16 vCPUs (AMD EPYC).", "r²SCAN+rVV10 relaxation of a slab in our DFT code, 3 runs (24 to 96 atoms): 64 to 338 s each on 16 vCPUs (Intel Xeon).", "r²SCAN+rVV10 single point of a slab in our DFT code, 3 runs (24 to 96 atoms): 12 to 134 s each on 16 vCPUs (AMD EPYC, Intel Xeon)."]}